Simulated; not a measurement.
{"formula": "YInSn", "space_group": "P3m1", "property": "Bader charges", "method": {"name": "r²SCAN, with Bader's analysis of the density", "program": "our DFT code", "known_error": "In our tests on over 100 crystals, our DFT code's and VASP's mean charges of an element differed by 0.01 e in the median, and by about 0.3 e at most, in perchlorates, where our DFT code's match a calculation with all the electrons."}, "notes": ["A Bader charge is not an oxidation state: in a salt it's usually smaller, and in an alloy it also counts how the atoms share the space.", "Our own script averages the atoms' charges, and gives any maximum of the density on a bond between two like atoms of a non-metal or metalloid to those atoms.", "Electrons between the atoms, as in an electride, count as an atom's unless the density has a maximum there.", "The values leave out spin–orbit coupling."], "structure": {"cell": {"a": 4.559, "c": 4.571}, "sites": [["Y", "1a", 0, 0, 0], ["In", "1b", "1/3", "2/3", 0.3665], ["Sn", "1c", "2/3", "1/3", 0.614]], "relaxed_in": "r²SCAN", "starting_structure": "a guess, made by putting other elements into a known structure and scaling its cell"}, "values": {"mean_charges_e": {"Y": 1.57, "In": -0.58, "Sn": -0.99}, "mean_basin_volumes_Å3": {"Y": 18.5, "In": 29.5, "Sn": 34.3}}, "ground_state": {"method": "r²SCAN", "program": "our DFT code", "energy_above_hull_meV_per_atom": 138, "magnetic_order": "none"}, "run_times": {"this_property": ["Our DFT code, r²SCAN single point with Bader charges (3 atoms, 15×15×15 k-mesh): 36 s on 4 vCPUs (Intel Xeon)."]}}